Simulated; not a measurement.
{"film": "amorphous In–Ga–Zn oxide (In:Ga:Zn = 1:3:6)", "defect": "an added O₂ molecule", "series": "O₂ molecules in amorphous In–Ga–Zn oxide (In:Ga:Zn = 1:3:6), from site to site", "method": "Plane-wave PAW DFT in our DFT code, at the one k-point (¼, ¼, ¼) and at the film's own fixed lattice. r²SCAN found the structures, with the middle of a smooth cutoff at 330 eV in the searches and then at 540 eV. HSE06, DD-PBE0 and HISS are single points at those structures, at 510 eV. DD-PBE0 has 1/ε∞ = 0.288 of exact exchange, by the film's calculated ε∞, and HISS is a double range-separated hybrid. An even number of electrons was relaxed without spin, and then tested for a lower magnetic state in r²SCAN, but not in the hybrids. \"HSE06, relaxed\" is no single point, but has each structure converged again in HSE06. At each charge DFT relaxed starting structures about the site. Where a first round of those gave a form of the wanted sort, with an even number of electrons, a learned potential proposed more. The lowest form of that sort was taken, which needn't be the lowest in the cell. Where hops were searched, it then settled, step by step, into any lower minimum that it reaches with its charge kept, either over less than 0.2 eV or, if that minimum is no hop away, by a way no higher than its lowest hop. The film wasn't annealed about it. The two added O stay bonded: as a molecule at 0, a superoxide at −1 and a peroxide at −2. Unlike other even forms, the molecule was relaxed with spin, as a triplet, and has to keep at least 1.4 of its spin of 2 on its own atoms. Two separate added O may lie lower, and so may the charge −4, as two oxide ions. The first starts lay within about 3.5 Å of the chosen O, and were followed wherever they relaxed to. No dispersion correction was added, which would lower a molecule's energy in the film. Its turning and rattling are treated as harmonic vibrations, which is crude in a wide void. A hop moves the defect by over 1.5 Å, or changes which anions are bonded to each other. It keeps its charge all the way, and in r²SCAN has a barrier back of at least 0.15 eV. Ways on which the charge leaves for a band weren't aimed at, and don't count. A hop may only cross the void that it's in, and leaving that can take several times as much, so the lowest doesn't show how mobile it is. It starts beside its cell's widest void, so the barriers to leaving that are probably higher than those between narrower places. Only the triplet's moves to other voids were aimed at, and at most sites only to those in which the molecule has at least 1.6 of its spin. That shuts out narrow voids, and any where it shares its spin with the film's O. A way counts if it keeps 1.4 at every minimum, though it may have less at a saddle. Splitting, or bonding to the film's O as a singlet, may be easier. A hop's barrier is r²SCAN's highest saddle over the start, with no zero-point energy or correction for images. Where it has several, those within 0.1 eV of that one were tested too, and some lower ones, as where its prefactor is large. Its rate adds the waiting time over any of them that lengthens the wait by a quarter or more in some method. An untested one may still be the slowest. A rate is along that one way, and counts no time in any minimum but the start. A hop's end may fall further. A single hop may be undone, so these aren't the activation energies of diffusion. Climbing-image nudged elastic bands (NEBs) ran towards the likeliest neighbouring minima. A saddle was sought at each hump, and any that converged was relaxed down both sides, until saddles, or NEBs with no hump, joined the two ends, or a few rounds had run. The lowest hops found are given, with each sort of end in turn. Rates are from harmonic transition-state theory with quantum modes and no thermal expansion, times Skodje and Truhlar's tunnelling factor for a parabolic barrier. A prefactor is one saddle's rate divided by exp(−barrier/kT), so it includes the zero-point energy, which the barrier leaves out. Every method's rate has r²SCAN's prefactor, in which any other mode within 15 cm⁻¹ of zero counts as 15. The modes are the whole cell's, at the lower cutoff. Structures and charges are r²SCAN's. A way that was still unjoined after a few rounds of NEBs was dropped, unless those put it under every joined hop, in which case more were run. In, Ga and Zn count as bonded to O, F or N within 2.65, 2.35 and 2.5 Å, and to Cl within 0.35 more. Two anions are bonded within 2.1 Å, or 2.3 with Cl. A metal's count of O leaves out an added O₂. Its bond to O is broken or made if it passes that length by 0.15 Å on both sides.", "film's_making": "The film is modelled by 8 cubic, periodic and stoichiometric cells of 154 atoms, with no surface and no hydrogen of their own. A learned potential cooled each from a melt, at 10 K/ps from 1,900 to 700 K, at no pressure. r²SCAN relaxed the cells to zero pressure, though a cube keeps a shear stress of about 1 GPa, and aged them: it put a vacancy (neutral, and +2) or a proton at each O, or a hydride beside each metal atom, relaxed, undid that and relaxed again, and kept any form that was over 0.04 eV lower with no O–O or metal–metal bond. A wider search can still find lower ones. A sputtered or ALD film isn't made so, and its structure may differ.", "known_errors": "At 14 sites of seven such defects in two compositions, r²SCAN's search was repeated with about twice the starts and paths. Two, of F and Cl in an O's place, found lower starts and hadn't ended. Of the others' 14 lowest barriers, eight stayed within 0.05 eV, and six fell, by 3 to 23%, so a lower hop is often missed. Converged again in cells four times as large, in r²SCAN at the lower cutoff, 13 barriers moved by 0.06 eV (root mean square; 4% of their mean), and one of them by about 20%. Another, which moves 26 atoms, didn't converge there. At the same structures, 94 r²SCAN barriers, none of them O₂'s, differed in VASP by 0.05 eV (root mean square; 4% of their mean), and the oxide ion's by 9%. Against the RPA at the same structures, 131 barriers of F, Cl, N₂ and the oxide ion differed by 8% in r²SCAN, 4% in HSE06, 5% in DD-PBE0 and 14% in HISS (root mean squares, over their mean of 1.3 eV). These defects' prefactors weren't tested, and nor was the harmonic approximation.", "lab_check": "We know of no measured barrier or rate that is surely this defect's, so these values are unchecked.", "cell": {"atoms": "In7 Ga21 Zn42 O84", "side_Å": 12.53, "film's_density_g/cm³": 5.44}, "site": "cell 3, site 89, an O that was chosen beside its cell's widest void", "charges": [{"charge": "0", "start": {"it_is": "a triplet O₂ molecule", "bonds": ["O–O at 1.206 Å"], "its_anions": [{"atom": "O", "its_metals_(and_how_many_O_each_has)": "none", "Bader_charge_e": -0.04, "spin": 0.95}, {"atom": "O", "its_metals_(and_how_many_O_each_has)": "none", "Bader_charge_e": -0.04, "spin": 0.95}]}, "other_charges'_lowest_forms,_with_electrons_at_the_conduction_edge": {"−1": {"away_Å": 6.1, "over_this_start,_with_that_move_but_no_barrier_eV": {"r²SCAN": -0.16, "HSE06": -0.3, "DD-PBE0": -0.75, "HISS": -0.68, "HSE06, relaxed": -0.34}}, "−2": {"away_Å": 6.2, "over_this_start,_with_that_move_but_no_barrier_eV": {"r²SCAN": -0.65, "HSE06": -1.02, "DD-PBE0": -1.9, "HISS": -1.73, "HSE06, relaxed": -1.07}}}, "search": "12 relaxations at neighbouring places, 6 NEBs and 6 saddles, some of which may be the same", "hops": [{"hop": "O₂ moves to another place", "its_move_Å": 3.85, "saddles_on_the_way": 1, "film's_change": {"furthest_move": "O by 4.08 Å", "move_over_0.5_Å": "7 O and 2 Zn", "bonds_broken": "4 Zn–O", "bonds_made": "4 Zn–O"}, "saddle": {"its_unstable_mode_moves_most": "O", "bonds": ["O–O at 1.226 Å"], "its_anions": [{"atom": "O", "its_metals_(and_how_many_O_each_has)": "none", "Bader_charge_e": -0.15, "spin": 0.83}, {"atom": "O", "its_metals_(and_how_many_O_each_has)": "none", "Bader_charge_e": -0.04, "spin": 0.94}], "atoms_within_3.5_Å_of_the_moving_O_xyz": "O 0.00 0.00 0.00; O 0.65 0.65 0.81; O -2.26 0.90 0.65; O 0.94 -1.80 1.60; O 1.33 -1.93 -1.38; Zn -1.16 2.39 0.64; Ga 2.16 -1.68 0.28; O 0.56 0.88 -2.56; Zn 1.51 2.05 -1.39; Zn -2.21 -0.40 2.05; O 0.48 3.06 -0.03; O -2.30 -2.11 0.94; Ga 1.21 -0.79 -2.92; Zn 1.21 -0.68 3.03; Zn -3.28 0.32 -0.86; O 3.46 -0.39 0.40", "imaginary_wavenumber_cm⁻¹": 107}, "end": {"it_is": "a triplet O₂ molecule", "bonds": ["O–O at 1.216 Å"], "its_anions": [{"atom": "O", "its_metals_(and_how_many_O_each_has)": "Zn at 2.48 Å (3 O)", "Bader_charge_e": -0.11, "spin": 0.86}, {"atom": "O", "its_metals_(and_how_many_O_each_has)": "none", "Bader_charge_e": -0.09, "spin": 0.86}]}, "end_over_the_start_eV": {"r²SCAN": 1.3, "HSE06": 1.55, "DD-PBE0": 1.63, "HISS": 1.83, "HSE06, relaxed": 1.52}, "barrier_eV": {"r²SCAN": 1.6, "HSE06": 1.81, "DD-PBE0": 1.88, "HISS": 2.06, "HSE06, relaxed": 1.79}, "barrier's_range_across_methods": {"eV": 0.46, "percent_of_their_mean": 25}, "zero-point_change_eV": -0.04, "rates": {"100 °C": {"prefactor_THz": 0.62, "log10_of_the_rate_per_second": {"r²SCAN": -9.9, "HSE06": -12.7, "DD-PBE0": -13.6, "HISS": -16.0, "HSE06, relaxed": -12.4}, "range_in_decades": 6.2}, "250 °C": {"prefactor_THz": 0.47, "log10_of_the_rate_per_second": {"r²SCAN": -3.8, "HSE06": -5.8, "DD-PBE0": -6.4, "HISS": -8.2, "HSE06, relaxed": -5.6}, "range_in_decades": 4.4}, "400 °C": {"prefactor_THz": 0.42, "log10_of_the_rate_per_second": {"r²SCAN": -0.4, "HSE06": -1.9, "DD-PBE0": -2.4, "HISS": -3.8, "HSE06, relaxed": -1.8}, "range_in_decades": 3.4}}}], "notes": ["In r²SCAN, HSE06, DD-PBE0, HISS and relaxed HSE06, another charge's lowest form lies under the top of every hop that was found, so it may sooner change its charge in a film that has free electrons. Doing so in place may take more."]}], "note_on_the_runs": "A run of rough relaxations has up to four, with the time of all and the steps of the longest.", "run_times": ["rough r²SCAN relaxations of a search, in our DFT code, 3 runs (156 atoms): 473 to 831 s each on 8 vCPUs (AMD EPYC).", "rough r²SCAN bands, with their saddles and descents, in our DFT code, 6 runs (156 atoms): 359 to 3,920 s each on 8 vCPUs (AMD EPYC, Intel Xeon).", "r²SCAN saddle search and single point, in our DFT code (156 atoms): 1,711 s on 16 vCPUs (Intel Xeon).", "single points in HSE06, DD-PBE0, HISS, with the search for lower states, in our DFT code, 2 runs (156 atoms): 235 to 295 s each on one H100.", "HSE06 saddle search and single point, in our DFT code (156 atoms): 102 s on one H100.", "r²SCAN relaxation and single point, in our DFT code (156 atoms): 1,630 s on 16 vCPUs (Intel Xeon).", "HSE06 relaxation and single point, in our DFT code (156 atoms): 97 s on one H100.", "the whole cell's rough r²SCAN force constants, by finite differences, in our DFT code, 2 runs (156 atoms): 256 to 260 s each on one H100."]}